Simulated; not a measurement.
{"formula": "Fr2PSe5", "space_group": "P-1", "property": "electric field gradients and quadrupole couplings", "method": {"name": "r²SCAN+rVV10", "program": "dft", "known_error": "In our tests on 74 crystals, 83 quadrupole couplings of various elements lay typically 10% from the measured ones, and within 25% four times in five, though small ones can be far off."}, "notes": ["The gradients are for atoms at rest. Vzz is the tensor's principal value of largest size. A site's number counts its element's sites in the structure's order.", "We haven't compared a gradient at Fr1 and Fr2 with measurement, so the known error doesn't cover it.", "The values leave out spin–orbit coupling.", "The remaining notes are on the crystal's structure and ground state.", "Nearly all the compounds of Fr from which the hull is built are copies of like elements' compounds, so a missing competing phase is likelier than usual.", "The gap in r²SCAN+rVV10 is typically 20 to 30% too narrow, by our tests."], "caution": "Some of these results are doubtful; see the notes after them.", "structure": {"cell": {"a": 7.455, "b": 7.523, "c": 10.248, "alpha": 85.6, "beta": 88.67, "gamma": 86.79}, "sites": [["Fr", "2i", 0.1905, 0.3537, 0.3567], ["Fr", "2i", 0.2141, 0.776, 0.9664], ["P", "2i", 0.2566, 0.2851, 0.7767], ["Se", "2i", 0.0254, 0.1625, 0.7045], ["Se", "2i", 0.2775, 0.2725, 0.9905], ["Se", "2i", 0.3129, 0.5364, 0.6706], ["Se", "2i", 0.4025, 0.8922, 0.4602], ["Se", "2i", 0.4879, 0.9068, 0.2415]], "relaxed_in": "r²SCAN+rVV10", "starting_structure": "a guess, made by putting other elements into another crystal's structure, with its cell estimated from like compounds, by learned potentials and a fit to DFT's volumes"}, "values": {"sites": {"Fr1": {"Vzz_1e21_V_per_m2": -7.97, "asymmetry": 0.75, "Vzz_axis": "towards a neighbouring Se"}, "Fr2": {"Vzz_1e21_V_per_m2": 7.92, "asymmetry": 0.86, "Vzz_axis": "at 73° to its shortest bond (to Se)"}, "P": {"Vzz_1e21_V_per_m2": 3.26, "asymmetry": 0.45}, "Se1": {"Vzz_1e21_V_per_m2": 48.0, "asymmetry": 0.11}, "Se2": {"Vzz_1e21_V_per_m2": 45.4, "asymmetry": 0.25}, "Se3": {"Vzz_1e21_V_per_m2": 48.5, "asymmetry": 0.12}, "Se4": {"Vzz_1e21_V_per_m2": -61.5, "asymmetry": 0.35}, "Se5": {"Vzz_1e21_V_per_m2": -50.6, "asymmetry": 0.83}}}, "ground_state": {"method": "r²SCAN+rVV10", "program": "dft", "energy_above_hull_meV_per_atom": 1, "magnetic_order": "none"}, "notes_on_the_results": {"notes": ["Where the asymmetry is near 1, Vzz's sign and axis say little."]}, "run_times": {"this_property": ["r²SCAN+rVV10 single point with electric field gradients (16 atoms, 72 k-points): 49 s on 16 vCPUs (Intel Xeon)."]}}